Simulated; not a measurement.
{"formula": "Ca6AlN5", "space_group": "P6_3/mcm", "property": "Bader charges", "method": {"name": "r²SCAN, with Bader's analysis of the density", "program": "our DFT code", "known_error": "In our tests on over 100 crystals, our DFT code's and VASP's mean charges of an element differed by 0.01 e in the median, and by about 0.3 e at most, in perchlorates, where our DFT code's match a calculation with all the electrons."}, "notes": ["Sites are numbered by element in the order of the structure's list, and are given only where an element's atoms differ by 0.05 e or more.", "A Bader charge is not an oxidation state: in a salt it's usually smaller, and in an alloy it also counts how the atoms share the space.", "Our own script averages the atoms' charges, and gives any maximum of the density on a bond between two like atoms of a non-metal or metalloid to those atoms."], "structure": {"cell": {"a": 6.282, "c": 12.116}, "sites": [["Ca", "12k", 0.4132, 0, 0.1232], ["Al", "2a", 0, 0, 0.25], ["N", "4d", "1/3", "2/3", 0], ["N", "6g", 0.7118, 0, 0.25]], "relaxed_in": "r²SCAN", "starting_structure": "a guess, made by putting other elements into another crystal's structure, and relaxing or resizing it with learned potentials"}, "values": {"mean_charges_e": {"Ca": 1.42, "Al": 2.3, "N": -2.16}, "charges_of_unlike_sites_e": {"N1": -2.05, "N2": -2.24}, "mean_basin_volumes_Å3": {"Ca": 13.8, "Al": 6.4, "N": 23.6}}, "ground_state": {"method": "r²SCAN", "program": "our DFT code", "energy_above_hull_meV_per_atom": 8, "magnetic_order": "none"}, "notes_on_the_results": {"notes": ["The remaining notes are on the crystal's structure and ground state.", "At its size, the gap in r²SCAN is typically 20 to 40% too narrow, by our tests, and can be under half the real one."]}, "run_times": {"this_property": ["Our DFT code, r²SCAN single point with Bader charges (24 atoms, 108 k-points): 23 s on 4 vCPUs (AMD EPYC)."]}}